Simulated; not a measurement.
{"formula": "Ru2ZnP", "space_group": "Cmcm", "property": "Bader charges", "method": {"name": "r²SCAN, with Bader's analysis of the density", "program": "our DFT code", "known_error": "In our tests on over 100 crystals, our DFT code's and VASP's mean charges of an element differed by 0.01 e in the median, and by about 0.3 e at most, in perchlorates, where our DFT code's match a calculation with all the electrons."}, "notes": ["A Bader charge is not an oxidation state: in a salt it's usually smaller, and in an alloy it also counts how the atoms share the space.", "Our own script averages the atoms' charges, and gives any maximum of the density on a bond between two like atoms of a non-metal or metalloid to those atoms.", "Electrons between the atoms, as in an electride, count as an atom's unless the density has a maximum there."], "structure": {"cell": {"a": 3.1, "b": 11.588, "c": 6.013}, "sites": [["Ru", "8f", 0, 0.1377, 0.0042], ["Zn", "4c", 0, 0.4912, 0.25], ["P", "4c", 0, 0.7144, 0.25]], "relaxed_in": "r²SCAN", "starting_structure": "a guess, made by putting other elements into another crystal's structure, and relaxing or resizing it with learned potentials"}, "values": {"mean_charges_e": {"Ru": -0.13, "Zn": 0.37, "P": -0.11}, "mean_basin_volumes_Å3": {"Ru": 15.3, "Zn": 11.5, "P": 11.9}}, "ground_state": {"method": "r²SCAN", "program": "our DFT code", "energy_above_hull_meV_per_atom": 0, "magnetic_order": "none"}, "run_times": {"this_property": ["Our DFT code, r²SCAN single point with Bader charges (8 atoms, 864 k-points): 32 s on 4 vCPUs (AMD EPYC)."]}}